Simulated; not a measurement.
{"series": "OH replaced by Cl, on α-cristobalite SiO₂(101) with 4.9 single silanols per nm²", "what_changes": "the coverage", "about": "These values are gathered from the members' own records, and the series may have further members that aren't given here. A pair of members is compared in the methods that have both. The methods disagree on it if two put it in opposite orders, each by more than any stated margin, and it's otherwise too close to tell if one is within that margin. Signs are counted likewise. A percentage is null where the mean size is within the margin. Agreement between methods doesn't show that they're right.", "quantities": [{"quantity": "the mean energy of OH(surface) + HCl(g) → Cl(surface) + H₂O(g), in eV", "methods_and_checks": ["r²SCAN+rVV10, on the lowest structures that a search on learned potentials and DFT's relaxations found. A mean or a change counts from the starting surface. RPBE, rev-vdW-DF2 and HSE06 are single points on the r²SCAN+rVV10 structures and lattice, and of those only rev-vdW-DF2 has dispersion. The cell keeps the untreated lattice, so a modified layer can be strained. Energies have no zero-point, thermal or spin–orbit terms, and none is a barrier. These values haven't been checked against measurements."], "members": [{"member": "0.6 per nm², or 1/4 for each (1×1) cell of the unreconstructed face", "note": "The added atoms lie on the surface, and break none of its back bonds.", "r²SCAN+rVV10": 0.17, "RPBE": 0.12, "rev-vdW-DF2": 0.16, "HSE06": 0.16}, {"member": "1.2 per nm², or 1/2 for each (1×1) cell of the unreconstructed face", "note": "The added atoms lie on the surface, and break none of its back bonds.", "r²SCAN+rVV10": 0.18, "RPBE": 0.13, "rev-vdW-DF2": 0.17, "HSE06": 0.17}, {"member": "2.5 per nm², or 1 for each (1×1) cell of the unreconstructed face", "note": "The added atoms lie on the surface, and break none of its back bonds.", "r²SCAN+rVV10": 0.18, "RPBE": 0.14, "rev-vdW-DF2": 0.17, "HSE06": 0.18}, {"member": "3.7 per nm², or 3/2 for each (1×1) cell of the unreconstructed face", "note": "The added atoms lie on the surface, and break none of its back bonds.", "r²SCAN+rVV10": 0.19, "RPBE": 0.15, "rev-vdW-DF2": 0.17, "HSE06": 0.19}, {"member": "4.9 per nm², or 2 for each (1×1) cell of the unreconstructed face", "note": "The added atoms lie on the surface, and break none of its back bonds.", "r²SCAN+rVV10": 0.19, "RPBE": 0.16, "rev-vdW-DF2": 0.17, "HSE06": 0.19}], "agreement": {"margin": 0.03, "all methods": {"on_each_member's_sign": {"agree": 5, "disagree": 0}, "on_each_pair's_order": {"agree": 0, "disagree": 0, "too_close_to_tell": 10}}, "RPBE against r²SCAN+rVV10": {"on_each_member's_sign": {"agree": 5, "disagree": 0}, "on_each_pair's_order": {"agree": 0, "disagree": 0, "too_close_to_tell": 10}, "mean_difference": -0.042, "mean_absolute_difference_as_percent_of_the_mean_size": 23.1, "mean_absolute_difference_in_changes_between_members_as_percent_of_their_mean_size": null}, "rev-vdW-DF2 against r²SCAN+rVV10": {"on_each_member's_sign": {"agree": 5, "disagree": 0}, "on_each_pair's_order": {"agree": 0, "disagree": 0, "too_close_to_tell": 10}, "mean_difference": -0.014, "mean_absolute_difference_as_percent_of_the_mean_size": 7.7, "mean_absolute_difference_in_changes_between_members_as_percent_of_their_mean_size": null}, "HSE06 against r²SCAN+rVV10": {"on_each_member's_sign": {"agree": 5, "disagree": 0}, "on_each_pair's_order": {"agree": 0, "disagree": 0, "too_close_to_tell": 10}, "mean_difference": -0.004, "mean_absolute_difference_as_percent_of_the_mean_size": 2.2, "mean_absolute_difference_in_changes_between_members_as_percent_of_their_mean_size": null}}}, {"quantity": "the rise of the vacuum level over the slab's inside, in eV", "methods_and_checks": ["r²SCAN+rVV10, on the lowest structures that a search on learned potentials and DFT's relaxations found. A mean or a change counts from the starting surface. RPBE, rev-vdW-DF2 and HSE06 are single points on the r²SCAN+rVV10 structures and lattice, and of those only rev-vdW-DF2 has dispersion. The cell keeps the untreated lattice, so a modified layer can be strained. Energies have no zero-point, thermal or spin–orbit terms, and none is a barrier. These values haven't been checked against measurements."], "members": [{"member": "0.6 per nm², or 1/4 for each (1×1) cell of the unreconstructed face", "r²SCAN+rVV10": 0.08, "RPBE": 0.08, "rev-vdW-DF2": 0.07, "HSE06": 0.08}, {"member": "1.2 per nm², or 1/2 for each (1×1) cell of the unreconstructed face", "r²SCAN+rVV10": 0.17, "RPBE": 0.18, "rev-vdW-DF2": 0.16, "HSE06": 0.17}, {"member": "2.5 per nm², or 1 for each (1×1) cell of the unreconstructed face", "r²SCAN+rVV10": 0.39, "RPBE": 0.39, "rev-vdW-DF2": 0.36, "HSE06": 0.39}, {"member": "3.7 per nm², or 3/2 for each (1×1) cell of the unreconstructed face", "r²SCAN+rVV10": 0.52, "RPBE": 0.51, "rev-vdW-DF2": 0.48, "HSE06": 0.5}, {"member": "4.9 per nm², or 2 for each (1×1) cell of the unreconstructed face", "r²SCAN+rVV10": 0.62, "RPBE": 0.62, "rev-vdW-DF2": 0.57, "HSE06": 0.6}], "agreement": {"margin": 0.03, "all methods": {"on_each_member's_sign": {"agree": 5, "disagree": 0}, "on_each_pair's_order": {"agree": 10, "disagree": 0}}, "RPBE against r²SCAN+rVV10": {"on_each_member's_sign": {"agree": 5, "disagree": 0}, "on_each_pair's_order": {"agree": 10, "disagree": 0}, "mean_difference": 0.0, "mean_absolute_difference_as_percent_of_the_mean_size": 1.1, "mean_absolute_difference_in_changes_between_members_as_percent_of_their_mean_size": 2.8}, "rev-vdW-DF2 against r²SCAN+rVV10": {"on_each_member's_sign": {"agree": 5, "disagree": 0}, "on_each_pair's_order": {"agree": 10, "disagree": 0}, "mean_difference": -0.028, "mean_absolute_difference_as_percent_of_the_mean_size": 7.9, "mean_absolute_difference_in_changes_between_members_as_percent_of_their_mean_size": 7.7}, "HSE06 against r²SCAN+rVV10": {"on_each_member's_sign": {"agree": 5, "disagree": 0}, "on_each_pair's_order": {"agree": 10, "disagree": 0}, "mean_difference": -0.008, "mean_absolute_difference_as_percent_of_the_mean_size": 2.2, "mean_absolute_difference_in_changes_between_members_as_percent_of_their_mean_size": 4.2}}}]}